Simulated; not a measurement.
{"subject": "Segregation of Zr to the Σ3 (112)[1-10] symmetric tilt boundary of Cu (fcc)", "series": ["Guests at the Σ3 (112)[1-10] symmetric tilt boundary of Cu (fcc), in which the guest changes", "Zr at the grain boundaries of Cu (fcc), in which the boundary changes", "Zr at the Σ3 (112)[1-10] symmetric tilt boundary of fcc metals, in which the host changes"], "method": "Plane-wave PAW r²SCAN, at a cutoff of 450 eV, with no spin–orbit coupling, zero-point energy or entropy. The periodic cell has 232 sites and one guest for every 0.63 nm² of the boundary, 8.0 Å from its images. Its size is fixed, and its second boundary, whose atoms are held, is 21.3 Å away. The learned potential PET-MAD proposed forms at the boundary from 25 starts. r²SCAN relaxed 7 of those forms, mostly the likeliest to be lowest. The perfect crystal, in a cell of 108 sites, was searched likewise. The starts had the guest both on sites and in holes, and an atom that it replaces goes to the perfect crystal. A guest beside a vacancy wasn't tried, and a large one may lie lower there. Relaxations ran to 0.015 eV/Å, looser than the program's default, on 6 k-points with a Gaussian smearing of 0.25 eV. Each energy is a single point on 21 k-points, at a smearing of 0.15 eV, with a search for lower electronic states, extrapolated to no smearing. In those the program solves a few k-points and interpolates to the rest, which isn't its default, and the search's trials take a coarser mesh. The other cells' meshes are about as dense. The other methods are such single points on r²SCAN's lowest structures, scaled to their own volume of Cu: PBEsol (360 eV, lengths × 0.9964) and RPBE (360 eV, lengths × 1.0269). Neighbours are an element's atoms up to 1.25 times as far as its nearest. A segregation energy is a form's energy less that of the guest's lowest form in the perfect crystal, so a negative one means that the boundary binds it. Whether the guest would dissolve or precipitate isn't tested.", "known_errors": "In our tests on 14 cases in metals, twice the area moved the lowest segregation energy by 0.04 eV on average (6% of the mean size, and at most 0.20 eV), and the change in the work of separation by 0.05 eV on average (5% of the mean size, and at most 0.39 eV). Harder searches on other potentials found a form over 0.05 eV lower, in the bulk or at the boundary, in none of 40 random cases, and on the faces in 1 of 40.", "lab_check": "This sort missed its lab check, of segregation energies in metals. Differences between guests' enthalpies in one metal were off by 0.43 eV, or 139% of their measured size. The median of three of our higher-energy boundaries stood for a polycrystal. Ours is the lowest site's energy at 0 K, while a measurement is made hot, and averages over many sites.", "clean_boundary": {"method": "r²SCAN", "crystal": "fcc", "sigma": 3, "disorientation_deg": 60.0, "energy_J_m2": 0.657, "excess_volume_A": 0.1, "work_of_separation_J_m2": 2.94, "roomiest_hole_radius_A": 1.91, "roomiest_hole_radius_in_the_bulk_A": 1.79, "repeat_in_coincidence_cells": 1, "found_by": "A search of 1,000 trials on interatomic potentials, ranked by the learned PET-MAD, varied the grains' slide, the boundary's number of atoms and its repeat, at the crystal's composition. r²SCAN relaxed the lowest candidates, and this is the lowest of those that ended soundly, or the simplest that ties with it."}, "in_the_perfect_crystal": [{"form": "in place of Cu", "r²SCAN": {"site_without_the_guest": {"neighbours": "12 Cu at a mean 2.53 Å", "Voronoi_volume_A3": 11.4}, "guest_to_neighbours_A": {"Cu": [2.63, 2.63, 2.63, 2.63, 2.63, 2.63, 2.63, 2.63, 2.63, 2.63, 2.63, 2.63]}, "guest_Voronoi_volume_A3": 12.9, "largest_move_of_the_host_A": 0.11, "guest_Bader_charge_e": 1.51}}], "at_the_boundary": [{"form": "in place of Cu, 0.9 Å from the plane", "such_places_per_nm2": 6.39, "r²SCAN": {"site_without_the_guest": {"neighbours": "12 Cu at a mean 2.58 Å", "Voronoi_volume_A3": 12.0}, "guest_to_neighbours_A": {"Cu": [2.59, 2.65, 2.65, 2.66, 2.66, 2.67, 2.68, 2.68, 2.95, 2.96, 2.96, 2.96, 3.01]}, "guest_Voronoi_volume_A3": 14.5, "largest_move_of_the_host_A": 0.53, "guest_Bader_charge_e": 1.62, "segregation_energy_eV": -0.71}}, {"form": "in place of Cu, 3.2 Å from the plane", "such_places_per_nm2": 6.39, "r²SCAN": {"site_without_the_guest": {"neighbours": "13 Cu at a mean 2.61 Å", "Voronoi_volume_A3": 12.0}, "guest_to_neighbours_A": {"Cu": [2.59, 2.6, 2.6, 2.62, 2.63, 2.68, 2.68, 2.82, 2.82, 2.82, 2.82, 2.85, 2.86]}, "guest_Voronoi_volume_A3": 13.8, "largest_move_of_the_host_A": 0.25, "guest_Bader_charge_e": 1.57, "segregation_energy_eV": -0.48}}, {"form": "in place of Cu, 1.6 Å from the plane (the roomiest site)", "such_places_per_nm2": 6.39, "r²SCAN": {"site_without_the_guest": {"neighbours": "13 Cu at a mean 2.60 Å", "Voronoi_volume_A3": 12.1}, "guest_to_neighbours_A": {"Cu": [2.61, 2.61, 2.62, 2.62, 2.67, 2.67, 2.72, 2.72, 2.72, 2.76, 2.76, 2.83, 2.83]}, "guest_Voronoi_volume_A3": 13.5, "largest_move_of_the_host_A": 0.14, "guest_Bader_charge_e": 1.55, "segregation_energy_eV": -0.45}}, {"form": "in place of Cu, on the plane", "such_places_per_nm2": 6.39, "r²SCAN": {"site_without_the_guest": {"neighbours": "11 Cu at a mean 2.51 Å", "Voronoi_volume_A3": 11.7}, "guest_to_neighbours_A": {"Cu": [2.59, 2.63, 2.64, 2.64, 2.64, 2.68, 2.68, 2.68, 2.69, 2.69, 2.74]}, "guest_Voronoi_volume_A3": 14.0, "largest_move_of_the_host_A": 0.5, "guest_Bader_charge_e": 1.56, "segregation_energy_eV": -0.31}}, {"form": "in place of Cu, 2.0 Å from the plane", "such_places_per_nm2": 6.39, "r²SCAN": {"site_without_the_guest": {"neighbours": "12 Cu at a mean 2.52 Å", "Voronoi_volume_A3": 11.3}, "guest_to_neighbours_A": {"Cu": [2.6, 2.61, 2.62, 2.62, 2.64, 2.66, 2.67, 2.71, 2.71, 2.71, 2.72, 2.72]}, "guest_Voronoi_volume_A3": 13.4, "largest_move_of_the_host_A": 0.38, "guest_Bader_charge_e": 1.54, "segregation_energy_eV": 0.02}}, {"form": "in place of Cu, 0.9 Å from the plane (the tightest site)", "such_places_per_nm2": 6.39, "r²SCAN": {"site_without_the_guest": {"neighbours": "12 Cu at a mean 2.51 Å", "Voronoi_volume_A3": 11.0}, "guest_off_that_site_A": 0.44, "guest_to_neighbours_A": {"Cu": [2.58, 2.58, 2.59, 2.59, 2.61, 2.61, 2.64, 2.64, 2.66, 2.68, 2.68, 2.74]}, "guest_Voronoi_volume_A3": 12.9, "largest_move_of_the_host_A": 0.54, "guest_Bader_charge_e": 1.51, "segregation_energy_eV": 0.46}}], "lowest_form": {"segregation_energy_eV": {"r²SCAN": -0.71, "PBEsol": -0.65, "RPBE": -0.57}, "agreement": "The methods agree on the sign. In r²SCAN, PBEsol and RPBE the boundary binds the guest. They span 0.14 eV, or 20% of the largest."}, "cohesion": {"method": "The cell is parted at the weakest cut that was found for the clean boundary (others may be as weak) by 13 Å of vacuum, with a dipole correction, and relaxed. The change in the work of separation is the guest's energy on the faces less that in its lowest form at the boundary (Rice and Wang's measure), so a positive one strengthens it and a negative one embrittles it. This is ideal brittle parting, with no plasticity, and it matters only as far as the guest gathers there. r²SCAN relaxed 3 of the potential's forms on the faces.", "lab_check": "This sort passed its lab check, of the sign of a guest's effect on cohesion in metals. Most of those measurements are loose, and the size of the change is unchecked.", "with_the_guest_in_its_lowest_form_on_or_just_under_either_face": {"form": "in place of Cu, 0.8 Å beneath the outermost plane of a face, though open to the vacuum", "r²SCAN": {"site_without_the_guest": {"neighbours": "10 Cu at a mean 2.53 Å", "Voronoi_volume_A3": 14.7}, "guest_off_that_site_A": 0.5, "guest_to_neighbours_A": {"Cu": [2.58, 2.65, 2.65, 2.65, 2.65, 2.7, 2.7, 2.88, 2.93, 2.93, 3.2, 3.2]}, "largest_move_of_the_host_A": 0.46, "guest_Bader_charge_e": 1.54, "change_in_work_function_eV": 0.03, "segregation_energy_eV": -0.45}, "change_in_work_of_separation_eV_per_guest": {"r²SCAN": 0.27, "PBEsol": 0.24, "RPBE": 0.38}, "at_this_coverage": {"r²SCAN": {"J_m2": 0.07, "percent_of_the_clean_work": 2.3}}, "agreement": "The methods agree on the sign. In r²SCAN, PBEsol and RPBE it raises the work of separation of the boundary. They span 0.14 eV, or 37% of the largest."}, "with_the_guest_left_where_that_cut_finds_it": "the same form"}, "structure": {"about": "The lowest form at the boundary, relaxed in r²SCAN, in Å, from the guest outwards. The boundary is normal to z.", "cell": [[5.057, 6.193, 0.0], [-5.057, 6.193, 0.0], [0.0, 0.0, 42.538]], "atoms": "Zr 0.00 0.00 0.00; Cu 0.01 2.32 -1.15; Cu 0.00 -1.67 -2.05; Cu -2.60 -0.16 0.49; Cu 2.61 -0.16 0.49; Cu -1.31 -2.32 -0.06; Cu 1.31 -2.32 -0.06; Cu -1.29 1.96 1.30; Cu 1.30 1.96 1.30; Cu -1.25 -0.12 2.67; Cu -1.22 0.61 -2.62; Cu 1.26 -0.12 2.67; Cu 1.22 0.61 -2.62; Cu 0.00 -2.21 2.04; Cu -2.47 1.89 -0.91; Cu 2.48 1.89 -0.91; Cu -2.50 -1.36 -1.93; Cu 2.50 -1.36 -1.93; Cu -2.50 -2.19 2.08; Cu 2.51 -2.19 2.08; Cu 0.00 1.92 3.46; Cu -1.27 4.00 -0.04; Cu 1.27 4.00 -0.04; Cu 0.00 -4.16 -1.00; Cu 0.00 2.70 -3.47; Cu 0.00 4.01 2.06; Cu -1.27 -1.46 -4.13; Cu 1.27 -1.46 -4.13; Cu -3.78 0.62 -2.60; Cu 3.79 0.62 -2.60; Cu -3.81 -0.15 2.71; Cu 3.81 -0.15 2.71; Cu -1.24 -4.32 1.28; Cu 1.25 -4.32 1.28; Cu -2.54 1.91 3.47; Cu 2.54 1.91 3.47; Cu 0.00 0.61 -4.84; Cu 0.01 -0.16 4.88; Cu -1.25 -2.22 4.21; Cu 1.26 -2.22 4.21; Cu -2.52 2.70 -3.30; Cu 2.53 2.70 -3.30; Cu 0.00 -3.60 -3.44; Cu 0.00 4.77 -1.98; Cu -2.52 0.63 -4.80; Cu 2.53 0.63 -4.80; Cu -2.52 -0.16 4.90; Cu 2.54 -0.16 4.90; Cu 0.00 -4.29 3.48; Cu -3.77 -1.44 -4.10; Cu 3.78 -1.44 -4.10; Cu -1.26 3.97 4.20; Cu 1.27 3.97 4.20; Cu -1.25 1.89 5.64; Cu 1.27 1.89 5.64; Cu 0.00 6.10 0.30; Cu -1.28 2.68 -5.57; Cu 1.29 2.68 -5.57; Cu 0.01 -1.45 -6.29; Cu -1.27 -3.51 -5.56; Cu 1.28 -3.51 -5.56; Cu 0.01 -2.24 6.37; Cu -2.52 -1.44 -6.29; Cu 2.54 -1.44 -6.29; Cu -1.26 0.62 -7.01; Cu 1.28 0.62 -7.00; Cu -1.26 -0.19 7.08; Cu 1.27 -0.19 7.08; Cu -1.26 -4.30 5.65; Cu -2.52 -2.24 6.37; Cu 1.27 -4.30 5.65; Cu 2.54 -2.24 6.37; Cu 0.00 -5.61 -4.83; Cu 0.01 3.95 6.37; Cu 0.01 6.02 4.91; Cu 0.01 4.73 -6.29; Cu -3.79 0.62 -7.00; Cu 3.80 0.62 -7.00; Cu -3.79 -0.19 7.09; Cu 0.01 1.87 7.83; Cu 3.80 -0.19 7.09; Cu 0.01 2.68 -7.75; Cu -2.52 1.87 7.82; Cu 2.53 1.87 7.82; Cu 0.01 -3.51 -7.74; Cu -2.52 2.68 -7.75; Cu 2.54 2.68 -7.75; Cu -1.26 -1.45 -8.47; Cu 1.27 -1.45 -8.47; Cu -1.25 -2.27 8.55; Cu 1.27 -2.27 8.55; Cu 0.01 -4.33 7.82; Cu 0.01 0.62 -9.19; Cu 0.01 -0.21 9.26; Cu -3.79 -1.44 -8.46; Cu 3.80 -1.44 -8.46; Cu -1.26 3.92 8.55; Cu 1.27 3.92 8.55; Cu -2.52 0.62 -9.19; Cu 2.54 0.62 -9.19; Cu -2.52 -0.21 9.26; Cu 2.54 -0.21 9.26; Cu -1.26 1.84 10.00; Cu 1.27 1.84 10.00; Cu -1.26 2.68 -9.93; Cu 1.27 2.68 -9.93; Cu -1.26 -3.51 -9.93; Cu 1.27 -3.51 -9.93; Cu 0.01 -1.45 -10.64; Cu 0.01 -5.57 -9.19; Cu 0.01 -2.30 10.73; Cu -1.25 -4.35 10.00; Cu 1.27 -4.35 10.00; Cu -2.52 -1.45 -10.64; Cu 0.01 5.98 9.27; Cu 2.54 -1.45 -10.64; Cu -2.52 -2.30 10.72; Cu 2.54 -2.30 10.72; Cu 0.01 3.90 10.72; Cu -1.25 0.62 -11.37; Cu 1.27 0.62 -11.37; Cu -1.25 -0.24 11.44; Cu 1.28 -0.24 11.44; Cu 0.01 4.75 -10.64; Cu -3.78 0.62 -11.37; Cu 3.80 0.62 -11.37; Cu -3.78 -0.24 11.44; Cu 3.80 -0.24 11.44; Cu 0.01 1.82 12.19; Cu 0.01 2.68 -12.12; Cu -2.52 1.82 12.19; Cu 2.54 1.82 12.19; Cu 0.01 -3.51 -12.12; Cu -2.52 2.68 -12.12; Cu 2.54 2.68 -12.12; Cu 0.01 -4.38 12.19; Cu -1.25 -1.45 -12.81; Cu 1.28 -1.45 -12.81; Cu -1.25 -2.32 12.90; Cu 1.28 -2.32 12.90; Cu -3.78 -1.45 -12.81; Cu 3.80 -1.45 -12.81; Cu -1.25 3.87 12.90; Cu 1.28 3.87 12.90; Cu 0.01 0.62 -13.55; Cu 0.01 -0.26 13.61; Cu -2.52 0.62 -13.55; Cu 2.54 0.62 -13.55; Cu -2.52 -0.26 13.61; Cu 2.54 -0.26 13.61; Cu -1.25 1.79 14.38; Cu 1.28 1.79 14.38; Cu -1.25 2.68 -14.32; Cu 1.28 2.68 -14.32; Cu 0.01 -5.57 -13.55; Cu -1.25 -3.52 -14.32; Cu 1.28 -3.51 -14.32; Cu 0.01 5.93 13.61; Cu 0.01 -1.45 -14.96; Cu -1.25 -4.40 14.38; Cu 1.28 -4.40 14.38; Cu -2.51 -1.45 -14.97; Cu 0.01 -2.35 15.06; Cu 2.54 -1.45 -14.97; Cu -2.51 -2.35 15.07; Cu 2.54 -2.35 15.07; Cu 0.01 3.84 15.07; Cu 0.01 4.74 -14.97; Cu -1.25 0.62 -15.72; Cu 1.28 0.62 -15.72; Cu -1.25 -0.29 15.77; Cu 1.28 -0.29 15.77; Cu -3.78 0.62 -15.72; Cu 3.81 0.62 -15.72; Cu -3.78 -0.29 15.77; Cu 3.81 -0.29 15.77; Cu 0.02 1.76 16.60; Cu 0.02 2.66 -16.56; Cu -2.51 1.76 16.60; Cu 2.54 1.76 16.60; Cu 0.02 -3.53 -16.56; Cu -2.51 2.66 -16.56; Cu 2.54 2.66 -16.56; Cu 0.02 -4.43 16.60; Cu -1.25 -1.47 -17.08; Cu 1.28 -1.47 -17.08; Cu -1.25 -2.39 17.21; Cu 1.28 -2.39 17.21; Cu -3.78 -1.47 -17.09; Cu 3.81 -1.47 -17.08; Cu -1.25 3.81 17.22; Cu 1.28 3.81 17.22; Cu 0.02 0.58 -17.90; Cu 0.02 -0.32 17.92; Cu -2.51 0.58 -17.90; Cu 2.55 0.58 -17.90; Cu -2.51 -0.32 17.92; Cu 2.54 -0.32 17.92; Cu 0.02 -5.61 -17.90; Cu 0.02 5.88 17.92; Cu -1.25 1.70 18.88; Cu 1.28 1.70 18.88; Cu -1.25 2.55 -18.87; Cu 1.28 2.55 -18.87; Cu 0.02 -1.56 -19.15; Cu -1.25 -3.64 -18.87; Cu 1.28 -3.64 -18.87; Cu -2.51 -1.56 -19.15; Cu 2.54 -1.56 -19.15; Cu -1.25 -4.50 18.88; Cu 1.28 -4.50 18.88; Cu 0.02 -2.37 19.33; Cu -2.51 -2.37 19.33; Cu 2.54 -2.37 19.33; Cu 0.02 3.82 19.33; Cu 0.02 4.64 -19.15; Cu -1.25 0.39 -20.08; Cu 1.28 0.39 -20.08; Cu 0.02 -0.01 20.30; Cu -3.78 0.39 -20.08; Cu 3.81 0.39 -20.08; Cu -2.51 -0.01 20.30; Cu 2.54 -0.01 20.30; Cu -5.04 -0.01 20.30; Cu -1.25 -1.87 -21.18; Cu 1.28 -1.87 -21.18; Cu 0.02 2.22 -21.22; Cu -2.51 2.22 -21.22; Cu 2.54 2.22 -21.22; Cu 0.02 -3.98 -21.22; Cu -1.25 4.32 -21.18; Cu 1.28 4.32 -21.18"}, "run_times": ["relaxations with the learned potential PET-MAD, which propose the guest's sites, 3 runs (108 to 232 atoms): 88 to 664 s each on 16 vCPUs (AMD EPYC, Intel Xeon).", "r²SCAN relaxation, 4 runs (108 to 109 atoms): 95 to 267 s each on 8 vCPUs (AMD EPYC).", "r²SCAN single point, with a search for lower electronic states, in the DFT code, 2 runs (108 atoms): 354 to 514 s each on 16 vCPUs (AMD EPYC).", "PBEsol stresses of the perfect crystal, for its lattice, in the DFT code (1 atoms): 4 s on 16 vCPUs (AMD EPYC).", "PBEsol single point, with a search for lower electronic states, in the DFT code, 2 runs (108 atoms): 319 to 585 s each on 8 vCPUs (AMD EPYC).", "RPBE stresses of the perfect crystal, for its lattice, in the DFT code (1 atoms): 5 s on 16 vCPUs (AMD EPYC).", "RPBE single point, with a search for lower electronic states, in the DFT code, 2 runs (108 atoms): 466 to 680 s each on 8 vCPUs (AMD EPYC, Intel Xeon).", "r²SCAN relaxation, 12 runs (232 atoms): 391 to 993 s each on 16 vCPUs (AMD EPYC, Intel Xeon).", "r²SCAN single point, with a search for lower electronic states, in the DFT code, 10 runs (232 atoms): 94 to 171 s each on one H200.", "PBEsol single point, with a search for lower electronic states, in the DFT code, 3 runs (232 atoms): 39 to 53 s each on one H200.", "RPBE single point, with a search for lower electronic states, in the DFT code, 4 runs (232 atoms): 42 to 64 s each on one H200.", "r²SCAN relaxation, 6 runs (232 atoms): 17 to 27 s each on one H200.", "PBEsol single point, with a search for lower electronic states, in the DFT code (232 atoms): 60 s on one H100."]}